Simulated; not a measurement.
{"material": "P31c Ge₃N₄(10-10) on F-43m GaAs(110)", "family": "junctions of semiconductors and insulators", "design": {"substrate": "GaAs", "film": "Ge3N4", "fit": 1}, "method": "One abrupt interface between two stoichiometric slabs in vacuum, at 0 K, with the film strained to the substrate. Indices are on the axes of each space group's standard setting. Each crystal was relaxed beforehand in r²SCAN+rVV10 in VASP. The learned potential PET-MAD ranked its faces and endings, and with D3 chose the arrangement, and but for magnetic metals and some other magnets set the film's thinning and inner displacements and each slab's far face, which DFT holds as they are. r²SCAN+rVV10 in our DFT code (PAW, 480 eV, dipole correction) relaxed up to 6 Å on each side of the interface, and the same atoms of each slab alone, for up to three pairs of endings. The values are those of the pair with the highest work of separation less the cost of its two cuts, which is the potential's less what the bare slabs gain in DFT. Band edges are those of the unstrained bulk crystals in HSE06, plus any spin–orbit shift from r²SCAN in VASP, lined up by the atoms' potentials in each slab's middle, and followed to the interface along any field there.", "check_against_measurements": {"summary": "The valence offsets were compared with published measurements on 103 pairs, whatever face was measured, and the conduction offsets on 40, many of them derived from measured gaps. They were 0.91 and 0.93 eV off (root mean square). Half of the valence offsets were within 0.38 eV, but 19 missed by over 1 eV, and the worst by 3.9 eV. Sorted afterwards, those with a face that is said to be made neutral by a partly filled plane, or with a warning of a field, did no better than predicting no change, and those with a gap of over 6 eV were about 1.2 eV off. The work and the dipole are unchecked. About a fifth of the library was added after this comparison: most of its magnets, ordered alloys and semimetals, every crystal of over 24 atoms, and those with Pr, Nd or a noble gas.", "properties": {"valence offset": {"bar": "missed, with a mean error in a change of 0.92 eV, against a bar of 0.35 and 1.76 for predicting no change", "least_change_taken_as_resolved": "0.95 eV"}, "conduction offset": {"bar": "missed, with a mean error in a change of 0.70 eV, against a bar of 0.35 and 1.42 for predicting no change", "least_change_taken_as_resolved": "0.95 eV"}}}, "known_limit": "Our DFT code often warns that a k-mesh, which is shifted off Γ, lacks the crystal's symmetry. For 107 bulk crystals with that warning, the HSE06 gaps were within 0.1 eV of VASP's. Its effect on the slabs is untested.", "warnings": ["Only those faces of Ge₃N₄ that have small cells were tried, so it may have one of lower energy.", "Nothing tests how far the two crystals would react in time, or whether this interface could be grown. Other faces, endings or oxygen contents can give very different values."], "caution": "Some of these results are doubtful; see the notes after them.", "substrate": {"formula": "GaAs", "space_group": "F-43m", "lattice_lengths_A": [5.65, 5.65, 5.65], "face": "(110)", "cells_in_the_ending": 1, "outer_planes_before_relaxing": "GaAs, GaAs at 2.0 Å", "on_the_relaxed_bare_face": "each element's outermost atom lies at a depth of 0.0 Å for As and 0.7 Å for Ga", "hse06_gap_eV": 1.31, "r2scan_rvv10_gap_without_spin_orbit_coupling_eV": 1.02, "spin_orbit_coupling_included": true, "bare_ionisation_energy_eV": 5.17, "bare_electron_affinity_eV": 3.86}, "film": {"formula": "Ge3N4", "space_group": "P31c", "lattice_lengths_A": [8.207, 8.207, 5.936], "face": "(10-10)", "cells_in_the_ending": 1, "outer_planes_before_relaxing": "Ge, GeN at 0.7 Å, N₄ at 1.3 Å, Ge at 1.8 Å (the cut goes through a plane of Ge₂, and leaves it partly filled, with Ge)", "on_the_relaxed_bare_face": "each element's outermost atom lies at a depth of 0.0 Å for Ge and 0.1 Å for N", "note": "The lattice lengths are the unstrained crystal's, and the bare levels the strained film's.", "hse06_gap_eV": 3.82, "r2scan_rvv10_gap_without_spin_orbit_coupling_eV": 2.77, "spin_orbit_coupling_included": true, "bare_ionisation_energy_eV": 6.35, "bare_electron_affinity_eV": 2.53}, "fit": "1 cell of Ge₃N₄(10-10) on 2 of GaAs(110), with [0001] along [001], in 45.1 Å² and 132 atoms; the film is strained by −2.6% and −4.8% in the plane and +2.7% along its normal", "values": {"valence_offset_eV": -0.89, "conduction_offset_eV": 1.62, "work_of_separation_J_per_m2": 1.68, "shortest_distance_across_A": 1.86, "interface_dipole_eV": 0.29, "alignment": "straddling (type I), with the lower conduction edge in GaAs and the higher valence edge in GaAs"}, "standard_errors": {}, "definitions": {"valence_offset_eV": "The film's valence edge less the substrate's.", "conduction_offset_eV": "The film's conduction edge less the substrate's.", "work_of_separation_J_per_m2": "The energy to part the interface into two relaxed slabs, with the film still strained.", "shortest_distance_across_A": "The shortest distance between an atom of the substrate and one of the film.", "interface_dipole_eV": "How far joining raises the film's levels against the substrate's, from where a common vacuum level puts them."}, "search": ["the learned potential PET-MAD, with D3's dispersion, relaxed 32 placings, and has a work of separation of 1.75 J/m² for this one", "GaAs ends, before relaxing and in one cell of its face, in GaAs, GaAs at 2.0 Å", "Ge₃N₄ ends, before relaxing and in one cell of its face, in Ge, GeN at 0.7 Å, N₄ at 1.3 Å, Ge at 1.8 Å (the cut goes through a plane of Ge₂, and leaves it partly filled, with Ge)"], "other_endings": [], "bonding": "shortest distance across 1.86 Å (N–Ga, the film's atom first); contacts within 1.17 times their covalent radii and 0.7 Å of both atoms' shortest: N–Ga 4.4 per nm² at 1.86 Å, Ge–As 2.2 per nm² at 2.43 Å, Ge–Ga 2.2 per nm² at 2.46 Å", "structure": {"cell_A": [[0.0, 5.65, 0.0], [-7.99, 0.0, 0.0], [0.0, 0.0, 60.48]], "symbols": "Ga As Ga As Ga As Ga As Ga As Ga As Ga As Ga As Ga As Ga As Ga As Ga As Ga As Ga As Ga As Ga As Ga As Ga As Ga As Ga As Ga As Ga As Ga As Ga As Ge Ge N N N N N Ge Ge Ge Ge N N N N N N Ge Ge Ge Ge N N N N N Ge Ge Ge Ge N N N N N Ge Ge Ge Ge N N N N N N Ge Ge Ge Ge N N N N N Ge Ge Ge Ge N N N N N Ge Ge Ge Ge N N N N N N Ge Ge Ge Ge N N N N N Ge Ge", "substrate_atoms": 48, "positions_from_the_learned_potential_A": [[-2.0, 2.42, 8.25], [-4.0, 1.23, 7.59], [-4.0, 0.01, 9.74], [-2.0, 4.25, 9.84], [-2.0, 2.81, 11.84], [-4.0, 1.39, 11.8], [-3.99, 0.0, 13.82], [-2.0, 4.24, 13.82], [-2.0, 2.82, 15.82], [-3.99, 1.41, 15.82], [-3.99, 0.0, 17.81], [-2.0, 4.24, 17.81], [-2.0, 2.82, 19.81], [-3.99, 1.41, 19.81], [-3.99, 0.0, 21.81], [-2.0, 4.24, 21.81], [-2.0, 2.82, 23.81], [-3.99, 1.41, 23.81], [-4.0, 5.63, 25.81], [-1.98, 4.23, 25.81], [-1.84, 2.84, 27.87], [-3.96, 1.47, 27.73], [-4.2, 5.4, 29.42], [-2.39, 3.89, 30.0], [-6.0, 2.42, 8.25], [-0.01, 1.23, 7.59], [-0.0, 0.01, 9.74], [-6.0, 4.25, 9.84], [-5.99, 2.81, 11.84], [-0.0, 1.39, 11.8], [-7.99, 0.0, 13.82], [-5.99, 4.24, 13.82], [-5.99, 2.82, 15.82], [0.0, 1.41, 15.82], [0.0, 0.0, 17.81], [-5.99, 4.24, 17.81], [-5.99, 2.82, 19.81], [-7.99, 1.41, 19.81], [-7.99, 0.0, 21.81], [-5.99, 4.24, 21.81], [-5.99, 2.82, 23.81], [0.0, 1.41, 23.81], [-0.02, 0.04, 25.86], [-6.02, 4.23, 25.78], [-6.09, 2.7, 27.73], [-0.0, 1.21, 27.98], [-1.4, 5.57, 31.4], [-6.45, 4.41, 29.41], [-6.12, 0.53, 52.89], [-4.38, 3.45, 52.03], [-5.81, 4.38, 52.59], [-5.06, 1.69, 52.02], [-2.79, 4.08, 52.21], [-7.75, 0.31, 52.03], [-0.39, 3.06, 51.62], [-7.22, 4.32, 51.37], [-0.15, 1.51, 50.76], [-5.1, 1.53, 50.15], [-2.05, 3.41, 50.71], [-1.76, 1.69, 49.97], [-4.22, 3.11, 50.0], [-6.75, 4.37, 49.55], [-6.78, 1.52, 49.51], [-4.22, 0.19, 49.41], [-1.66, 4.53, 49.28], [-2.5, 0.45, 48.93], [-5.05, 4.32, 48.92], [-0.13, 4.29, 48.36], [-7.04, 1.47, 47.74], [-7.98, 0.05, 47.23], [-0.04, 2.89, 47.22], [-2.71, 0.79, 47.12], [-4.96, 4.44, 47.08], [-5.54, 1.64, 46.75], [-4.33, 0.36, 46.41], [-1.32, 0.36, 46.02], [-5.32, 3.19, 45.82], [-0.33, 3.18, 45.43], [-1.54, 4.47, 45.09], [-0.97, 1.62, 44.76], [-6.7, 3.61, 44.72], [-4.03, 0.06, 44.62], [-3.99, 2.87, 44.61], [-3.04, 4.3, 44.08], [-4.11, 1.46, 43.49], [-1.06, 1.46, 42.95], [-6.5, 3.23, 42.94], [-5.66, 1.66, 42.59], [-0.18, 2.9, 42.31], [-2.75, 4.3, 42.27], [-2.75, 1.47, 42.27], [-0.18, 0.08, 42.24], [-5.66, 4.49, 41.95], [-6.5, 0.41, 41.61], [-1.06, 4.29, 41.6], [-4.11, 4.28, 41.06], [-3.04, 1.47, 40.46], [-3.99, 0.05, 39.93], [-4.03, 2.89, 39.92], [-6.7, 0.79, 39.82], [-0.97, 4.44, 39.78], [-1.54, 1.64, 39.45], [-0.33, 0.36, 39.11], [-5.32, 0.36, 38.72], [-1.32, 3.19, 38.52], [-4.32, 3.18, 38.13], [-5.54, 4.47, 37.79], [-4.97, 1.62, 37.46], [-2.71, 3.61, 37.42], [-0.04, 0.06, 37.32], [-7.98, 2.87, 37.31], [-7.03, 4.3, 36.8], [-0.11, 1.45, 36.18], [-5.04, 1.48, 35.64], [-2.5, 3.25, 35.62], [-1.63, 1.69, 35.24], [-4.17, 2.94, 35.02], [-6.73, 4.3, 35.02], [-6.73, 1.44, 34.99], [-4.1, 0.09, 35.01], [-1.65, 4.49, 34.62], [-2.49, 0.43, 34.23], [-5.04, 4.36, 34.34], [-0.07, 4.26, 33.76], [-7.06, 1.44, 33.16], [-0.03, 0.04, 32.66], [-7.75, 3.0, 32.52], [-2.73, 0.74, 32.45], [-5.1, 4.59, 32.55], [-5.55, 1.76, 32.18], [-4.39, 0.46, 31.72], [-6.13, 3.41, 31.58]], "relaxed_positions_A": [[-2.0, 2.42, 8.25], [-4.0, 1.23, 7.59], [-4.0, 0.01, 9.74], [-2.0, 4.25, 9.84], [-2.0, 2.81, 11.84], [-4.0, 1.39, 11.8], [-3.99, 0.0, 13.82], [-2.0, 4.24, 13.82], [-2.0, 2.82, 15.82], [-3.99, 1.41, 15.82], [-3.99, 0.0, 17.81], [-2.0, 4.24, 17.81], [-2.0, 2.82, 19.81], [-3.99, 1.41, 19.81], [-3.99, 0.0, 21.81], [-2.0, 4.24, 21.81], [-2.0, 2.82, 23.81], [-3.99, 1.41, 23.81], [-3.98, 5.62, 25.79], [-1.97, 4.21, 25.83], [-1.89, 2.86, 27.91], [-3.96, 1.46, 27.75], [-4.21, 5.42, 29.43], [-2.41, 3.91, 30.07], [-6.0, 2.42, 8.25], [-0.01, 1.23, 7.59], [-0.0, 0.01, 9.74], [-6.0, 4.25, 9.84], [-5.99, 2.81, 11.84], [-0.0, 1.39, 11.8], [-7.99, 0.0, 13.82], [-5.99, 4.24, 13.82], [-5.99, 2.82, 15.82], [0.0, 1.41, 15.82], [0.0, 0.0, 17.81], [-5.99, 4.24, 17.81], [-5.99, 2.82, 19.81], [-7.99, 1.41, 19.81], [-7.99, 0.0, 21.81], [-5.99, 4.24, 21.81], [-5.99, 2.82, 23.81], [0.0, 1.41, 23.81], [-0.01, 0.03, 25.86], [-6.01, 4.24, 25.77], [-6.08, 2.7, 27.69], [0.01, 1.22, 28.0], [-1.4, 5.63, 31.41], [-6.42, 4.43, 29.39], [-6.13, 0.58, 52.91], [-4.39, 3.5, 52.04], [-5.82, 4.43, 52.6], [-5.07, 1.74, 52.03], [-2.8, 4.13, 52.22], [-7.76, 0.35, 52.04], [-0.4, 3.11, 51.63], [-7.23, 4.37, 51.38], [-0.16, 1.56, 50.77], [-5.11, 1.58, 50.16], [-2.07, 3.46, 50.72], [-1.77, 1.74, 49.98], [-4.24, 3.16, 50.01], [-6.76, 4.42, 49.57], [-6.79, 1.57, 49.53], [-4.23, 0.24, 49.42], [-1.67, 4.57, 49.29], [-2.52, 0.5, 48.94], [-5.06, 4.37, 48.93], [-0.14, 4.34, 48.37], [-7.05, 1.52, 47.75], [-7.99, 0.1, 47.24], [-0.05, 2.94, 47.23], [-2.72, 0.83, 47.14], [-4.97, 4.49, 47.09], [-5.55, 1.69, 46.76], [-4.34, 0.4, 46.42], [-1.33, 0.41, 46.03], [-5.33, 3.23, 45.83], [-0.34, 3.23, 45.44], [-1.55, 4.51, 45.1], [-0.98, 1.66, 44.78], [-6.71, 3.66, 44.73], [-4.04, 0.11, 44.63], [-4.0, 2.92, 44.62], [-3.05, 4.34, 44.09], [-4.12, 1.5, 43.5], [-1.07, 1.51, 42.96], [-6.51, 3.28, 42.95], [-5.67, 1.71, 42.61], [-0.19, 2.95, 42.32], [-2.76, 4.34, 42.28], [-2.76, 1.52, 42.29], [-0.19, 0.13, 42.25], [-5.67, 4.53, 41.96], [-6.51, 0.46, 41.62], [-1.07, 4.34, 41.61], [-4.12, 4.33, 41.07], [-3.05, 1.52, 40.47], [-4.0, 0.1, 39.95], [-4.04, 2.94, 39.93], [-6.71, 0.83, 39.84], [-0.98, 4.49, 39.79], [-1.55, 1.69, 39.46], [-0.34, 0.4, 39.12], [-5.33, 0.41, 38.73], [-1.33, 3.23, 38.54], [-4.34, 3.23, 38.14], [-5.55, 4.51, 37.81], [-4.98, 1.66, 37.48], [-2.72, 3.66, 37.43], [-0.05, 0.11, 37.33], [-7.99, 2.92, 37.32], [-7.04, 4.34, 36.81], [-0.12, 1.5, 36.19], [-5.04, 1.53, 35.66], [-2.5, 3.32, 35.64], [-1.62, 1.76, 35.22], [-4.17, 2.97, 35.01], [-6.75, 4.31, 35.02], [-6.74, 1.45, 34.99], [-4.11, 0.14, 35.01], [-1.66, 4.55, 34.62], [-2.49, 0.5, 34.25], [-5.05, 4.39, 34.35], [-0.1, 4.3, 33.77], [-7.07, 1.47, 33.17], [0.0, 0.05, 32.62], [-7.77, 3.03, 32.52], [-2.72, 0.8, 32.45], [-5.12, 4.63, 32.56], [-5.56, 1.8, 32.16], [-4.39, 0.5, 31.77], [-6.15, 3.47, 31.6]], "largest_force_eV_per_A": 0.042}, "notes_on_the_results": {"warnings": ["Alone, the slab of Ge₃N₄ carries a field, by which its bare levels were moved 0.22 eV.", "Alone, the slab of Ge₃N₄ has states deep in its gap, as a face that isn't fully reconstructed does. Its bare levels, the dipole and the work may therefore be far from a real surface's, and so may the line-up where the crystals hardly bond.", "The joined cell has next to no gap in r²SCAN, so the offsets depend on how the states there are filled.", "The joined cell has rearranged, moving an atom of Ga in GaAs by 2.1 Å, and another search could end elsewhere.", "The crystals have begun to react or mix, and the values include that. These atoms have lost at least half of their shortest bonds to their own crystal, and are bonded to the other: 1 Ga of GaAs (from As to N)."]}, "run_times": ["structure search with the learned potential PET-MAD and D3 (132 atoms): 321 s on 16 vCPUs (AMD EPYC).", "r²SCAN+rVV10 potentials and edges of a bulk crystal in our DFT code, 2 runs (2 to 28 atoms): 9 to 26 s each on 16 vCPUs (AMD EPYC, Intel Xeon).", "HSE06 band edges of a bulk crystal in our DFT code (2 atoms): 11 s on 16 vCPUs (Intel Xeon).", "HSE06 band edges of a bulk crystal in our DFT code (28 atoms): 16 s on 60 vCPUs (AMD EPYC).", "r²SCAN+rVV10 relaxation of a slab in our DFT code, 3 runs (48 to 132 atoms): 28 to 424 s each on 16 vCPUs (AMD EPYC, Intel Xeon).", "r²SCAN+rVV10 single point of a slab in our DFT code, 3 runs (48 to 132 atoms): 39 to 255 s each on 16 vCPUs (AMD EPYC)."]}